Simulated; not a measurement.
{"series": "Adsorption of SiMe3Cl on layered materials", "what_changes": "the material", "about": "These values are gathered from the members' own records, and the series may have further members that aren't given here. A pair of members is compared in the methods that have both. The methods disagree on it if two put it in opposite orders, each by more than any stated margin, and it's otherwise too close to tell if one is within that margin. Signs are counted likewise. A percentage is null where the mean size is within the margin. Agreement between methods doesn't show that they're right.", "quantities": [{"quantity": "adsorption energy, in eV", "methods_and_checks": ["Plane-wave PAW DFT, with one adsorbate in a periodic slab's cell. A learned potential proposed the poses, r²SCAN+rVV10 relaxed the best, and the other functionals took its lowest structure, which they relaxed again on metals and left as it was elsewhere, so another form may be lower in them. Each value is for the lowest structure found in which the adsorbate stays whole, counted from the clean slab and the free adsorbate, and is negative for binding. A member that reacted in every start, or in effect in its lowest structure, is missing. Reactions weren't searched for and no barrier was calculated, so a member with no remark on a lower product may be only metastable too. Members can also differ in their cell, as each one's coverage shows, and unlike surfaces in their slab's thickness and in how fully they're ended."], "members": [{"member": "a free sheet of graphene", "note": "0.8 per nm²; no bond to the surface; its class is unchecked against measurements", "r²SCAN+rVV10": -0.36, "rev-vdW-DF2": -0.36, "RPBE-D3": -0.37}, {"member": "graphite(0001)", "note": "0.8 per nm²; no bond to the surface; its class is unchecked against measurements", "r²SCAN+rVV10": -0.4, "rev-vdW-DF2": -0.39, "RPBE-D3": -0.4}, {"member": "a free monolayer of h-BN", "note": "0.7 per nm²; no bond to the surface; its class is unchecked against measurements", "r²SCAN+rVV10": -0.34, "rev-vdW-DF2": -0.34, "RPBE-D3": -0.35, "HSE06-D3": -0.41, "ωB97M-V": -0.41}, {"member": "a free monolayer of MoS₂", "note": "0.7 per nm²; no bond to the surface; its class is unchecked against measurements", "r²SCAN+rVV10": -0.37, "rev-vdW-DF2": -0.37, "RPBE-D3": -0.43, "HSE06-D3": -0.57, "ωB97M-V": -0.46}, {"member": "a free monolayer of MoSe₂", "note": "0.7 per nm²; no bond to the surface; its class is unchecked against measurements", "r²SCAN+rVV10": -0.37, "rev-vdW-DF2": -0.35, "RPBE-D3": -0.45, "HSE06-D3": -0.59, "ωB97M-V": -0.46}, {"member": "a free monolayer of WS₂", "note": "0.7 per nm²; no bond to the surface; its class is unchecked against measurements", "r²SCAN+rVV10": -0.36, "rev-vdW-DF2": -0.36, "RPBE-D3": -0.45, "HSE06-D3": -0.6, "ωB97M-V": -0.46}, {"member": "a free monolayer of WSe₂", "note": "0.7 per nm²; no bond to the surface; its class is unchecked against measurements", "r²SCAN+rVV10": -0.37, "rev-vdW-DF2": -0.36, "RPBE-D3": -0.46, "HSE06-D3": -0.62, "ωB97M-V": -0.46}], "agreement": {"margin": 0.05, "all methods": {"on_each_member's_sign": {"agree": 7, "disagree": 0}, "on_each_pair's_order": {"agree": 0, "disagree": 0, "too_close_to_tell": 21}}, "rev-vdW-DF2 against r²SCAN+rVV10": {"on_each_member's_sign": {"agree": 7, "disagree": 0}, "on_each_pair's_order": {"agree": 0, "disagree": 0, "too_close_to_tell": 21}, "mean_difference": 0.00571, "mean_absolute_difference_as_percent_of_the_mean_size": 1.6, "mean_absolute_difference_in_changes_between_members_as_percent_of_their_mean_size": null}, "RPBE-D3 against r²SCAN+rVV10": {"on_each_member's_sign": {"agree": 7, "disagree": 0}, "on_each_pair's_order": {"agree": 0, "disagree": 0, "too_close_to_tell": 21}, "mean_difference": -0.0486, "mean_absolute_difference_as_percent_of_the_mean_size": 13.2, "mean_absolute_difference_in_changes_between_members_as_percent_of_their_mean_size": null}, "HSE06-D3 against r²SCAN+rVV10": {"on_each_member's_sign": {"agree": 5, "disagree": 0}, "on_each_pair's_order": {"agree": 0, "disagree": 0, "too_close_to_tell": 10}, "mean_difference": -0.196, "mean_absolute_difference_as_percent_of_the_mean_size": 54.1, "mean_absolute_difference_in_changes_between_members_as_percent_of_their_mean_size": null}, "ωB97M-V against r²SCAN+rVV10": {"on_each_member's_sign": {"agree": 5, "disagree": 0}, "on_each_pair's_order": {"agree": 0, "disagree": 0, "too_close_to_tell": 10}, "mean_difference": -0.088, "mean_absolute_difference_as_percent_of_the_mean_size": 24.3, "mean_absolute_difference_in_changes_between_members_as_percent_of_their_mean_size": null}}}]}